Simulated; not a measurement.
{"reaction": "Ir(CH2CHCH2)(CO)3 + CH3OH → Ir(CH3O)(CO)3 + CH3CHCH2", "what": "Protolysis in the gas: the CH3O of CH3OH takes the place of CH2CHCH2 on Ir, and that leaves with its H.", "abbreviations": {"CH2CHCH2": "allyl"}, "about": "One reaction of two uncharged molecules in the gas. The first is a precursor for atomic layer or chemical vapour deposition, a fragment of one or the product of its earlier exchanges, and the other a co-reactant, etchant, by-product or radical that it may meet. Such reactions run where doses overlap, and are only analogues of those on a surface. The reaction was listed by rule, so the same pair may react faster in another way, and its molecules may never have been made. Each is taken as a monomer, though some, such as BH3 and many of Al's, dimerise. Formulas show which atoms are joined, and no multiple bonds.", "method": {"program": "PySCF 2.15.1, in Gaussian basis sets with density fitting. Elements beyond Kr have scalar-relativistic core potentials, and lighter ones no relativity.", "search": "The learned potential OrbMol-v2 searched each molecule's shapes, conformers and spins. It sought the path from random guesses with the bonds half made, and by drawing the free molecules together, and followed each saddle down on both sides. Isomers of one complex are taken to interconvert freely.", "structures": "The lowest few forms of each molecule and the lowest path's saddles were relaxed in ωB97X-D3(BJ), in def2-TZVP with def2-SVP on C and H. So were that path's intermediates, and the reactants' complex and the deepest one where the potential binds them by over 34 kJ/mol, in one whole spin. That functional also gave the harmonic vibrations (by finite differences), the dipoles, the Mayer bond orders and the Hirshfeld charges, whose free atoms are spherical, spin-restricted Hartree–Fock ones.", "energies": "Single points on those structures in def2-TZVPD, with no counterpoise correction. ωB97M-V is the main method, and each molecule has the spin that is lowest in it. Open shells are unrestricted, and so is a singlet saddle, pair's complex or molecule with a partly filled d shell, where ωB97X-D3(BJ) finds that lower. Those states were tested for stability only in that functional, from which the others start. The d⁰ molecules of Cr, Ru and Os were tested too, unless a doubt says otherwise, but are taken as open shells only where all four functionals prefer that by 8 kJ/mol or more, since exact exchange favours it. Other singlet molecules are restricted and untested. r²SCAN has no exact exchange, and usually puts barriers too low. Spin–orbit coupling is left out, but for the levels of free O, OH and halogen atoms, which are from separate first-order PBE0 runs in our DFT code.", "CCSD(T)": "On restricted Hartree–Fock orbitals with a frozen core, in def2-TZVPP, plus MP2's change on going to def2-QZVPP. It isn't extrapolated to a complete basis. Transition metals' outer s and p shells, and the d shells of Ga to Br and In to I, are correlated in these valence bases with no counterpoise correction, which overbinds their saddles and complexes (by up to 26 kJ/mol, or 39%, in a few tests in MP2).", "thermal_terms": "Ideal gases at 1 bar, of rigid rotors with unscaled harmonic vibrations, each in one conformer. The entropy of modes under about 100 cm⁻¹ is damped by Grimme's formula. All the methods share these terms.", "rates": "Transition-state theory from the free reactants over each saddle, with Eckart's tunnelling. That is in series with their meeting, as hard spheres 5 Å across, and with the products' parting, by detailed balance with such a meeting (or for a single product, with its falling apart at kT/h). They're forward rates, in the limit of high pressure, with any complex in a steady state. An error of 10 kJ/mol changes one eightfold at 300 °C. The shared entropies' error can be tenfold too, and isn't in the spread."}, "known_errors": ["Against measurements on small molecules, ωB97M-V missed three of our five marks. Its reaction enthalpies are off by 7 kJ/mol on average (8%) in 27 cases with no transition metal, which passed, and by 20 (24%) in 14 with one, which missed. Its 16 rates of abstraction are off threefold on average, which passed. Its 12 other rates are off twentyfold, and their changes between like cases by 106%, which missed. The worst are its only two of transition metals: Ti(NMe2)4 with NH3 is ten million times too slow, for no known reason, and Fe(CO)4 with H2, which changes spin, 20,000 times too fast. Its 20 activation energies are off by 7 kJ/mol (42%), which missed. In that order CCSD(T), which lacks that Ti case, is off by 6%, 16%, elevenfold, eightfold and 21%. Four more cases have no calculated rate. Nearly all the rates are of silanes and germanes, and none is of Mo, W, Ru, Rh or Ir, nor of an exchange between centres, a silylation, an addition to an oxo or a transfer of O.", "In 47 random cases with a rate, most of them small, a separate search from other random starts gave one over ten times higher in 1 (2%), by 300,000 times, and over ten times lower in 2.", "DFT refines only the potential's lowest saddle for a stage, unless that fails. "], "molecules": {"Ir(CH2CHCH2)(CO)3": {"spin": "singlet", "reacting_bonds": ["Ir–C 2.13 Å, order 0.48; summed over that group's 3 donor atoms, 1.79"], "charges_e": ["Ir +0.07"], "dipole_D": 1.85, "symmetry_number": 1}, "CH3OH": {"spin": "singlet", "reacting_bonds": ["H–O 0.96 Å, order 0.98"], "dipole_D": 1.78, "symmetry_number": 1}, "Ir(CH3O)(CO)3": {"spin": "singlet", "reacting_bonds": ["Ir–O 1.97 Å, order 0.71"], "charges_e": ["Ir +0.04"], "dipole_D": 0.71, "symmetry_number": 1}, "CH3CHCH2": {"spin": "singlet", "reacting_bonds": ["H–C 1.10 Å, order 0.96"], "dipole_D": 0.39, "symmetry_number": 1}}, "reaction_enthalpy_at_298_K_kJ_mol": {"ωB97M-V": 35.4, "PW6B95-D3(BJ)": 26.5, "PBE0-D3(BJ)": 41.9, "r²SCAN-D4": 27.8, "CCSD(T)": 38.4, "range": "15.4 kJ/mol, 45% of their mean size", "signs": "agree"}, "of_which_zero_point_kJ_mol": -3.0, "reaction_entropy_at_298_K_J_mol_K": 30.9, "ωB97M-V_reaction_free_energy_at_1_bar_kJ_mol": {"100 °C": 24.0, "200 °C": 21.0, "300 °C": 18.2, "400 °C": 15.5}, "paths": [{"whole_spin": "singlet", "tries": 280, "path": "The lowest found. A lower one may exist.", "stages": [{"saddle_between": "the reactants' complex and the products' complex, by descents on the potential, whose saddle is like this one", "imaginary_mode_cm-1": "1207i", "enthalpy_over_the_free_reactants_at_298_K_kJ_mol": {"ωB97M-V": 83.3, "PW6B95-D3(BJ)": 79.4, "PBE0-D3(BJ)": 66.9, "r²SCAN-D4": 46.2, "range": "37.1 kJ/mol, 54% of their mean size", "signs": "agree"}, "of_which_zero_point_kJ_mol": -7.7, "entropy_at_298_K_J_mol_K": -167.9, "parting": ["Ir–C 2.31 Å, order 0.46; summed over that group's 3 donor atoms, 0.62", "H–O 1.19 Å, order 0.45"], "forming": ["Ir–O 2.08 Å, order 0.43", "H–C 1.42 Å, order 0.51"], "charge_on_the_first_reactants_atoms_e": -0.02, "structure_Å": "Ir 0.00 0.00 0.00; C -1.49 -2.68 -1.69; H -1.37 -3.09 -2.70; H -2.46 -2.87 -1.22; C -0.36 -2.63 -0.86; H 0.62 -2.81 -1.32; C -0.36 -2.23 0.50; H 0.51 -2.54 1.09; H -1.31 -2.29 1.04; C 1.39 -0.01 1.24; O 2.24 -0.02 2.00; C -1.19 0.99 1.15; O -1.89 1.62 1.81; C 1.21 0.41 -1.45; O 1.94 0.68 -2.30; C -1.79 0.79 -2.38; H -1.92 1.80 -1.97; H -0.94 0.80 -3.08; H -2.70 0.51 -2.93; O -1.59 -0.14 -1.33; H -1.61 -1.27 -1.70"}], "lowest_complexes_found": [{"what": "the products' complex", "enthalpy_over_the_free_reactants_at_298_K_kJ_mol": {"ωB97M-V": -11.9, "PW6B95-D3(BJ)": -5.9, "PBE0-D3(BJ)": -8.7, "r²SCAN-D4": -22.8, "range": "16.9 kJ/mol, 137% of their mean size", "signs": "agree"}, "entropy_at_298_K_J_mol_K": -165.0, "parting": ["Ir–C 2.15 Å, order 0.65; summed over that group's 3 donor atoms, 1.26", "H–O 2.32 Å, order 0.00"], "forming": ["Ir–O 2.03 Å, order 0.58", "H–C 1.10 Å, order 0.96"], "charge_on_the_first_reactants_atoms_e": 0.24}]}], "rates": {"°C": [100, 200, 300, 400], "log10_rate_constant_cm3_per_molecule_and_s": {"ωB97M-V": [-26.4, -24.0, -22.4, -21.2], "PW6B95-D3(BJ)": [-25.9, -23.6, -22.0, -20.9], "PBE0-D3(BJ)": [-24.2, -22.2, -20.9, -19.9], "r²SCAN-D4": [-21.3, -19.9, -19.0, -18.3], "range": [5.1, 4.1, 3.4, 2.9]}, "ωB97M-V_log10_chance_per_collision": [-17.1, -14.7, -13.1, -11.9], "ωB97M-V_limited_at_300_°C_by": "a saddle", "ωB97M-V_tunnelling_factor_at_the_highest_saddle": [2.8, 1.9, 1.5, 1.4]}, "run_times": ["search over shapes, conformers and spins, with the learned potential OrbMol-v2, 4 runs (6 to 15 atoms): 12 to 68 s each on 4 vCPUs (AMD EPYC).", "ωB97X-D3(BJ) relaxations and vibrations, and single points in four functionals, in PySCF, 2 runs (12 to 15 atoms): 672 to 1,408 s each on 8 vCPUs (AMD EPYC).", "ωB97X-D3(BJ) relaxations and vibrations, and single points in four functionals, in PySCF, 2 runs (6 to 9 atoms): 31 to 117 s each on 4 vCPUs (AMD EPYC).", "search for a reaction's path, with the learned potential OrbMol-v2, 3 runs (21 atoms): 863 to 1,266 s each on 16 vCPUs (AMD EPYC).", "ωB97X-D3(BJ) saddle search and vibrations, and single points in four functionals, in PySCF (21 atoms): 1,184 s on 16 vCPUs (AMD EPYC).", "ωB97X-D3(BJ) relaxation of a complex, its vibrations, and single points in four functionals, in PySCF (21 atoms): 1,860 s on 16 vCPUs (AMD EPYC).", "CCSD(T) in a triple-zeta basis, and MP2 in that and a quadruple-zeta one, in PySCF (15 atoms): 4,898 s on 32 vCPUs (AMD EPYC).", "CCSD(T) in a triple-zeta basis, and MP2 in that and a quadruple-zeta one, in PySCF, 2 runs (6 to 9 atoms): 21 to 78 s each on 4 vCPUs (AMD EPYC, Intel Xeon).", "CCSD(T) in a triple-zeta basis, and MP2 in that and a quadruple-zeta one, in PySCF (12 atoms): 1,968 s on 16 vCPUs (AMD EPYC)."]}